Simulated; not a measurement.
{"series": "Adsorption of compounds of Hf on hydroxylated monoclinic HfO₂(-111), with 2.3 terminal OH, 2.3 bridging OH and 2.3 H₂O per nm², beyond DFT", "what_changes": "the ligands", "about": "These values are gathered from the members' own records, and the series may have further members that aren't given here. A pair of members is compared in the methods that have both. The methods disagree on it if two put it in opposite orders, each by more than any stated margin, and it's otherwise too close to tell if one is within that margin. Signs are counted likewise. A percentage is null where the mean size is within the margin. Agreement between methods doesn't show that they're right.", "quantities": [{"quantity": "adsorption energy, in eV", "methods_and_checks": ["Plane-wave PAW DFT, with one adsorbate in a periodic slab's cell. A learned potential proposed the poses, r²SCAN+rVV10 relaxed the best, and the other functionals took its lowest structure, which they relaxed again on metals and left as it was elsewhere, so another form may be lower in them. Each value is for the lowest structure found in which the adsorbate stays whole, counted from the clean slab and the free adsorbate, and is negative for binding. A member that reacted in every start, or in effect in its lowest structure, is missing. Reactions weren't searched for and no barrier was calculated, so a member with no remark on a lower product may be only metastable too. Members can also differ in their cell, as each one's coverage shows, and unlike surfaces in their slab's thickness and in how fully they're ended. The methods beyond DFT are single points on r²SCAN+rVV10's structures. The RPA takes the whole slab and PBEsol's orbitals, and rSE adds renormalised single excitations. A CCSD(T)-corrected value is RPA+rSE's on the slab, or failing that r²SCAN+rVV10's, plus CCSD(T)'s difference from it on a capped cluster."], "members": [{"member": "HfCl4", "note": "0.8 per nm²; Hf bonded to the surface's O at 2.11 Å, hydrogen-bonded, with 1 O–H bond of the slab opened; in r²SCAN+rVV10 its class is unchecked against measurements; in RPA+rSE its class is unchecked against measurements", "RPA+rSE": -2.86, "RPA": -2.55, "r²SCAN+rVV10": -2.85, "rev-vdW-DF2": -2.27, "RPBE-D3": -1.99, "HSE06-D3": -3.01, "ωB97M-V": -3.05}, {"member": "Hf(NMe2)4", "note": "0.8 per nm²; Hf bonded to the surface's O at 2.34 Å, with 1 Hf–O bond of the slab opened; the search also met a lower product of a reaction, at -4.08 eV in r²SCAN+rVV10; in r²SCAN+rVV10 its class is unchecked against measurements; in RPA+rSE its class is unchecked against measurements", "RPA+rSE": -1.8, "RPA": -1.28, "r²SCAN+rVV10": -1.74, "rev-vdW-DF2": -1.21, "RPBE-D3": -1.37, "HSE06-D3": -1.81, "ωB97M-V": -1.85}], "agreement": {"margin": 0.05, "all methods": {"on_each_member's_sign": {"agree": 2, "disagree": 0}, "on_each_pair's_order": {"agree": 1, "disagree": 0}}, "RPA against RPA+rSE": {"on_each_member's_sign": {"agree": 2, "disagree": 0}, "on_each_pair's_order": {"agree": 1, "disagree": 0}, "mean_difference": 0.415, "mean_absolute_difference_as_percent_of_the_mean_size": 17.8, "mean_absolute_difference_in_changes_between_members_as_percent_of_their_mean_size": 19.8}, "r²SCAN+rVV10 against RPA+rSE": {"on_each_member's_sign": {"agree": 2, "disagree": 0}, "on_each_pair's_order": {"agree": 1, "disagree": 0}, "mean_difference": 0.035, "mean_absolute_difference_as_percent_of_the_mean_size": 1.5, "mean_absolute_difference_in_changes_between_members_as_percent_of_their_mean_size": 4.7}, "rev-vdW-DF2 against RPA+rSE": {"on_each_member's_sign": {"agree": 2, "disagree": 0}, "on_each_pair's_order": {"agree": 1, "disagree": 0}, "mean_difference": 0.59, "mean_absolute_difference_as_percent_of_the_mean_size": 25.3, "mean_absolute_difference_in_changes_between_members_as_percent_of_their_mean_size": 0.0}, "RPBE-D3 against RPA+rSE": {"on_each_member's_sign": {"agree": 2, "disagree": 0}, "on_each_pair's_order": {"agree": 1, "disagree": 0}, "mean_difference": 0.65, "mean_absolute_difference_as_percent_of_the_mean_size": 27.9, "mean_absolute_difference_in_changes_between_members_as_percent_of_their_mean_size": 41.5}, "HSE06-D3 against RPA+rSE": {"on_each_member's_sign": {"agree": 2, "disagree": 0}, "on_each_pair's_order": {"agree": 1, "disagree": 0}, "mean_difference": -0.08, "mean_absolute_difference_as_percent_of_the_mean_size": 3.4, "mean_absolute_difference_in_changes_between_members_as_percent_of_their_mean_size": 13.2}, "ωB97M-V against RPA+rSE": {"on_each_member's_sign": {"agree": 2, "disagree": 0}, "on_each_pair's_order": {"agree": 1, "disagree": 0}, "mean_difference": -0.12, "mean_absolute_difference_as_percent_of_the_mean_size": 5.2, "mean_absolute_difference_in_changes_between_members_as_percent_of_their_mean_size": 13.2}}}]}